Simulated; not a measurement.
{"series": "added HBr (2/3 for each (1×1) cell), on bare (-111) faces of the class: oxide", "what_changes": "the material, and with it the slab's cell and thickness", "about": "These values are gathered from the members' own records, and the series may have further members that aren't given here. A pair of members is compared in the methods that have both. The methods disagree on it if two put it in opposite orders, each by more than any stated margin, and it's otherwise too close to tell if one is within that margin. Signs are counted likewise. A percentage is null where the mean size is within the margin. Agreement between methods doesn't show that they're right.", "quantities": [{"quantity": "the mean energy of HBr(g) → HBr(surface, split or whole), in eV", "methods_and_checks": ["r²SCAN+rVV10, on the lowest structures that a search on learned potentials and DFT's relaxations found. A mean or a change counts from the starting surface. RPBE, rev-vdW-DF2 and HSE06 are single points on the r²SCAN+rVV10 structures and lattice, and of those only rev-vdW-DF2 has dispersion. The cell keeps the untreated lattice, so a modified layer can be strained. Energies have no zero-point, thermal or spin–orbit terms, and none is a barrier. These values haven't been checked against measurements."], "members": [{"member": "bare monoclinic HfO₂(-111), at 1.5 per nm²", "note": "The added atoms lie on the surface, and break none of its back bonds. Still whole: 0 of the 2 HBr.", "r²SCAN+rVV10": -2.31, "RPBE": -1.27, "rev-vdW-DF2": -1.98, "HSE06": -1.92}, {"member": "bare monoclinic ZrO₂(-111), at 1.5 per nm²", "note": "The added atoms lie on the surface, and break none of its back bonds. Still whole: 0 of the 2 HBr.", "r²SCAN+rVV10": -2.25, "RPBE": -1.22, "rev-vdW-DF2": -1.95, "HSE06": -1.87}], "agreement": {"margin": 0.03, "all methods": {"on_each_member's_sign": {"agree": 2, "disagree": 0}, "on_each_pair's_order": {"agree": 0, "disagree": 0, "too_close_to_tell": 1}}, "RPBE against r²SCAN+rVV10": {"on_each_member's_sign": {"agree": 2, "disagree": 0}, "on_each_pair's_order": {"agree": 1, "disagree": 0}, "mean_difference": 1.04, "mean_absolute_difference_as_percent_of_the_mean_size": 45.4, "mean_absolute_difference_in_changes_between_members_as_percent_of_their_mean_size": 16.7}, "rev-vdW-DF2 against r²SCAN+rVV10": {"on_each_member's_sign": {"agree": 2, "disagree": 0}, "on_each_pair's_order": {"agree": 0, "disagree": 0, "too_close_to_tell": 1}, "mean_difference": 0.315, "mean_absolute_difference_as_percent_of_the_mean_size": 13.8, "mean_absolute_difference_in_changes_between_members_as_percent_of_their_mean_size": 50.0}, "HSE06 against r²SCAN+rVV10": {"on_each_member's_sign": {"agree": 2, "disagree": 0}, "on_each_pair's_order": {"agree": 1, "disagree": 0}, "mean_difference": 0.385, "mean_absolute_difference_as_percent_of_the_mean_size": 16.9, "mean_absolute_difference_in_changes_between_members_as_percent_of_their_mean_size": 16.7}}}, {"quantity": "the rise of the vacuum level over the slab's inside, in eV", "methods_and_checks": ["r²SCAN+rVV10, on the lowest structures that a search on learned potentials and DFT's relaxations found. A mean or a change counts from the starting surface. RPBE, rev-vdW-DF2 and HSE06 are single points on the r²SCAN+rVV10 structures and lattice, and of those only rev-vdW-DF2 has dispersion. The cell keeps the untreated lattice, so a modified layer can be strained. Energies have no zero-point, thermal or spin–orbit terms, and none is a barrier. These values haven't been checked against measurements."], "members": [{"member": "bare monoclinic HfO₂(-111), at 1.5 per nm²", "r²SCAN+rVV10": 0.24, "RPBE": 0.28, "rev-vdW-DF2": 0.21, "HSE06": 0.25}, {"member": "bare monoclinic ZrO₂(-111), at 1.5 per nm²", "r²SCAN+rVV10": 0.31, "RPBE": 0.34, "rev-vdW-DF2": 0.27, "HSE06": 0.31}], "agreement": {"margin": 0.03, "all methods": {"on_each_member's_sign": {"agree": 2, "disagree": 0}, "on_each_pair's_order": {"agree": 1, "disagree": 0}}, "RPBE against r²SCAN+rVV10": {"on_each_member's_sign": {"agree": 2, "disagree": 0}, "on_each_pair's_order": {"agree": 1, "disagree": 0}, "mean_difference": 0.035, "mean_absolute_difference_as_percent_of_the_mean_size": 12.7, "mean_absolute_difference_in_changes_between_members_as_percent_of_their_mean_size": 14.3}, "rev-vdW-DF2 against r²SCAN+rVV10": {"on_each_member's_sign": {"agree": 2, "disagree": 0}, "on_each_pair's_order": {"agree": 1, "disagree": 0}, "mean_difference": -0.035, "mean_absolute_difference_as_percent_of_the_mean_size": 12.7, "mean_absolute_difference_in_changes_between_members_as_percent_of_their_mean_size": 14.3}, "HSE06 against r²SCAN+rVV10": {"on_each_member's_sign": {"agree": 2, "disagree": 0}, "on_each_pair's_order": {"agree": 1, "disagree": 0}, "mean_difference": 0.005, "mean_absolute_difference_as_percent_of_the_mean_size": 1.8, "mean_absolute_difference_in_changes_between_members_as_percent_of_their_mean_size": 14.3}}}]}